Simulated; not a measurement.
{"property": "wetting of a surface by a metal: the energies of its first pseudomorphic layers", "metal": "Os", "substrate": "Ag(110)", "series": ["Whole layers on Ag(110), by the metal", "Whole layers of Os, by the substrate"], "slab": "The slab was cut from the bulk crystal, and its lowest 3 atoms are held. Its cell has 11 atoms.", "method": "Plane-wave PAW DFT in our DFT code, with a dipole correction, a 17×12 k-mesh shifted off Γ and 0.15 eV of Gaussian smearing, from which the energies are extrapolated to none. r²SCAN+rVV10 (cutoff 570 eV) chose the structures. PBEsol (420 eV), rev-vdW-DF2 (420 eV) and RPBE (420 eV) relaxed those again wherever they give a value, with no wider search. Each of these has its own lattice constant. r²SCAN+rVV10 in VASP (600 eV) gives single points on r²SCAN+rVV10's structures, for which two starts of the spins were tried. In our DFT code each final energy had a search for lower electronic states with collinear spins, which doesn't try every magnetic order. There is no spin–orbit, zero-point or thermal term, and no vibrations were calculated. The free atom is in each method's lowest state, which needn't be the real atom's.", "search": "Each layer has one atom in the face's smallest cell. It was relaxed from each deep hollow of the best stack so far. The stacks of two and three were also built whole on the clean slab, with each layer in either of its two deepest places, and relaxed. Each method then relaxed the best again from a shifted start with no symmetry, while the other places may be saddles. The buried layer began as the first, with its atom and the substrate's top one swapped. The face's smallest cell allows nothing with a longer period, such as a slightly denser or looser layer, a dislocation, a ripple, or an alloy or antiferromagnetic order within a layer, any of which could lie lower. The clean face is unreconstructed too, which favours wetting where the real one reconstructs.", "definitions": "A layer's energy is the best stack's with it less the best without it, for each atom, over the unstrained bulk metal. If the first is negative, a whole layer is lower than large islands on this bare surface, so the metal wets it in equilibrium. If it's positive, this pseudomorphic layer alone doesn't wet.", "known_errors": "This method missed our own mark against measurements. In r²SCAN+rVV10 the first layer's sign gave the observed growth in 29 of 35 pairs, and wrongly said 'wets' in 1 and 'does not wet' in 5, while guessing that metals alone are wetted gets 29. Most of the latter misses are cobalt's. Real growth needn't be in equilibrium, and no nitride or carbide was among those pairs. On twelve of their own faces, metals' layers, which should be zero, were within 0.04 eV of it (about 1% of their cohesive energies). The smallest cell can hold a layer that isn't stable. ", "doubts": ["Some of these results are doubtful; see the notes after them."], "layers'_energies_over_the_bulk_metal_eV": {"layer 1": {"r²SCAN+rVV10": 3.64, "PBEsol": 3.7, "rev-vdW-DF2": 3.63, "RPBE": 3.63}, "layer 2": {"r²SCAN+rVV10": -0.48, "PBEsol": -0.67, "rev-vdW-DF2": -0.57, "RPBE": -0.33}, "layer 3": {"r²SCAN+rVV10": 0.84, "PBEsol": 0.82, "rev-vdW-DF2": 0.73, "RPBE": 0.59}}, "agreement_on_the_sign": {"layer 1": "all 4 methods agree", "layer 2": "all 4 methods agree", "layer 3": "all 4 methods agree"}, "first_layer's_change_of_the_surface_energy_J_per_m2": {"r²SCAN+rVV10": 4.97, "PBEsol": 5.11, "rev-vdW-DF2": 4.87, "RPBE": 4.64}, "first_layer's_binding_against_free_atoms_eV": {"r²SCAN+rVV10": 4.92, "PBEsol": 5.76, "rev-vdW-DF2": 5.08, "RPBE": 3.96, "r²SCAN+rVV10 in VASP": 4.84}, "first_layer_buried_under_the_substrate's_top_layer_over_lying_on_it_eV": {"r²SCAN+rVV10": -0.77, "PBEsol": -0.92, "rev-vdW-DF2": -0.83, "RPBE": -0.7, "r²SCAN+rVV10 in VASP": -0.78}, "free_atom's_unpaired_electrons": {"r²SCAN+rVV10": 4.0, "PBEsol": 4.0, "rev-vdW-DF2": 4.0, "RPBE": 4.0, "r²SCAN+rVV10 in VASP": 4.0}, "bulk_metal_cohesive_energy_eV": {"r²SCAN+rVV10": 8.56, "PBEsol": 9.46, "rev-vdW-DF2": 8.71, "RPBE": 7.59}, "in_r²SCAN+rVV10": {"surface_cell_ang": [[2.883, 0.0], [0.0, 4.077]], "bulk_metal": "hcp, with a = 2.731 Å and c = 4.309 Å", "principal_strains_of_the_layers_percent": {"against fcc (110) at the same volume per atom": [6.8, 6.8]}, "clean_slab": {"work_function_eV": 4.12}, "with 1 layer": {"neighbours_beneath_from_the_first_layer_up": ["5 Ag at 2.75 Å, and straight above Ag at a depth of 2.75 Å"], "bader_charges_from_the_first_layer_up_e": [-0.03], "Hirshfeld_moments_from_the_first_layer_up_muB": [2.41], "top_layer's_d_band_centre_within_-10_to_8_eV_of_the_Fermi_level_eV": -1.1, "work_function_eV": 4.67, "atoms_ang": ["Ag 0.000 0.000 2.000", "Ag 1.441 2.038 3.441", "Ag 0.000 0.000 4.883", "Ag 1.441 2.038 6.327", "Ag 0.000 0.000 7.772", "Ag 1.441 2.038 9.213", "Ag 0.000 0.000 10.660", "Ag 1.441 2.038 12.101", "Ag 0.000 0.000 13.554", "Ag 1.441 2.038 14.959", "Ag 0.000 0.000 16.561", "Os 1.441 2.038 17.708"]}, "with 2 layers": {"neighbours_beneath_from_the_first_layer_up": ["4 Ag at 3.06 Å and 1 Ag at 3.07 Å, and straight above Ag at a depth of 3.07 Å", "1 Ag at 2.64 Å and 4 Os at 2.64 Å, and straight above Ag at a depth of 2.64 Å"], "bader_charges_from_the_first_layer_up_e": [-0.07, -0.03], "Hirshfeld_moments_from_the_first_layer_up_muB": [0.16, 0.29], "top_layer's_d_band_centre_within_-10_to_8_eV_of_the_Fermi_level_eV": -1.31, "work_function_eV": 5.27, "atoms_ang": ["Ag 0.000 0.000 2.000", "Ag 1.441 2.038 3.441", "Ag 0.000 0.000 4.883", "Ag 1.441 2.038 6.325", "Ag 0.000 0.000 7.770", "Ag 1.442 2.038 9.212", "Ag 0.000 0.000 10.654", "Ag 1.442 2.038 12.105", "Ag 0.000 0.000 13.523", "Ag 1.442 2.038 15.022", "Ag 0.000 0.000 16.327", "Os 1.433 2.038 18.095", "Os 2.873 4.077 18.965"]}, "with 3 layers": {"neighbours_beneath_from_the_first_layer_up": ["1 Ag at 2.80 Å and 4 Ag at 2.84 Å, and straight above Ag at a depth of 2.80 Å", "2 Os at 2.52 Å", "4 Os at 2.59 Å and 2 Os at 2.61 Å"], "best_stack_grown_layer_by_layer_over_this_one_eV": 0.03, "bader_charges_from_the_first_layer_up_e": [0.0, 0.05, -0.1], "Hirshfeld_moments_from_the_first_layer_up_muB": [0.0, 0.0, 0.0], "top_layer's_d_band_centre_within_-10_to_8_eV_of_the_Fermi_level_eV": -1.72, "work_function_eV": 4.97, "atoms_ang": ["Ag 0.000 0.000 2.000", "Ag 1.441 2.038 3.441", "Ag 0.000 0.000 4.883", "Ag 1.442 2.038 6.326", "Ag 0.000 0.000 7.770", "Ag 1.442 2.038 9.210", "Ag 0.000 0.000 10.654", "Ag 1.442 2.038 12.099", "Ag 0.000 0.000 13.534", "Ag 1.442 2.038 14.977", "Ag 0.001 0.000 16.422", "Os 1.442 2.038 17.777", "Os 1.443 4.077 19.252", "Os 2.884 6.116 19.951"]}, "with the buried layer": {"top_atoms_ang": ["Ag 0.000 0.000 13.555", "Ag 1.441 2.038 14.972", "Os 0.000 0.000 16.428", "Ag 1.441 2.038 17.721"]}}, "notes_on_the_results": {"doubts": ["In r²SCAN+rVV10's stack of 3, the upper two layers differ in height by only 0.70 Å, and so are really one denser, buckled layer. The misfit strain of the open face doesn't describe it, and an energy that uses this stack includes that change of structure.", "With the stack of 2, a layer moved from r²SCAN+rVV10's structure by 0.4 Å in RPBE, so that energy is of another structure, which also affects any that is counted from it."]}, "run_times": ["r²SCAN+rVV10 relaxation of a bulk metal in our DFT code, 2 runs (1 to 2 atoms): 8 to 18 s each on 8 vCPUs (AMD EPYC).", "r²SCAN+rVV10 relaxation of a clean slab in our DFT code (11 atoms): 136 s on 16 vCPUs (AMD EPYC).", "r²SCAN+rVV10 relaxation of whole layers, with the search for lower states, in our DFT code, 21 runs (12 to 14 atoms): 263 to 2,448 s each on 8 vCPUs (AMD EPYC, Intel Xeon).", "r²SCAN+rVV10 relaxation of whole layers from a shifted start, with no symmetry, in our DFT code, 7 runs (12 to 14 atoms): 157 to 1,260 s each on 8 vCPUs (AMD EPYC, Intel Xeon).", "PBEsol relaxation of a bulk metal in our DFT code, 2 runs (1 to 2 atoms): 8 to 9 s each on 8 vCPUs (AMD EPYC).", "PBEsol relaxation of a clean slab in our DFT code (11 atoms): 12 s on 16 vCPUs (AMD EPYC).", "PBEsol relaxation of whole layers, with the search for lower states, in our DFT code, 5 runs (12 to 14 atoms): 145 to 202 s each on 8 vCPUs (AMD EPYC).", "PBEsol relaxation of whole layers from a shifted start, with no symmetry, in our DFT code, 5 runs (12 to 14 atoms): 84 to 161 s each on 8 vCPUs (AMD EPYC, Intel Xeon).", "rev-vdW-DF2 relaxation of a bulk metal in our DFT code, 2 runs (1 to 2 atoms): 6 to 17 s each on 8 vCPUs (AMD EPYC).", "rev-vdW-DF2 relaxation of a clean slab in our DFT code (11 atoms): 14 s on 16 vCPUs (AMD EPYC).", "rev-vdW-DF2 relaxation of whole layers, with the search for lower states, in our DFT code, 5 runs (12 to 14 atoms): 137 to 211 s each on 8 vCPUs (AMD EPYC, AMD EPYC 9755, Intel Xeon).", "rev-vdW-DF2 relaxation of whole layers from a shifted start, with no symmetry, in our DFT code, 5 runs (12 to 14 atoms): 81 to 147 s each on 8 vCPUs (AMD EPYC, Intel Xeon).", "RPBE relaxation of a bulk metal in our DFT code, 2 runs (1 to 2 atoms): 8 to 9 s each on 8 vCPUs (AMD EPYC).", "RPBE relaxation of a clean slab in our DFT code (11 atoms): 14 s on 16 vCPUs (AMD EPYC).", "RPBE relaxation of whole layers, with the search for lower states, in our DFT code, 6 runs (12 to 14 atoms): 209 to 426 s each on 8 vCPUs (AMD EPYC, Intel Xeon).", "RPBE relaxation of whole layers from a shifted start, with no symmetry, in our DFT code, 5 runs (12 to 14 atoms): 79 to 231 s each on 8 vCPUs (AMD EPYC).", "r²SCAN+rVV10 single point of a clean slab, with the search for lower states, in our DFT code (11 atoms): 105 s on 16 vCPUs (AMD EPYC).", "r²SCAN+rVV10 states of a free atom in our DFT code (1 atoms): 363 s on 8 vCPUs (AMD EPYC).", "PBEsol single point of a clean slab, with the search for lower states, in our DFT code (11 atoms): 49 s on 16 vCPUs (AMD EPYC).", "PBEsol states of a free atom in our DFT code (1 atoms): 23 s on 8 vCPUs (AMD EPYC).", "rev-vdW-DF2 single point of a clean slab, with the search for lower states, in our DFT code (11 atoms): 51 s on 16 vCPUs (AMD EPYC).", "rev-vdW-DF2 states of a free atom in our DFT code (1 atoms): 43 s on 8 vCPUs (AMD EPYC).", "RPBE single point of a clean slab, with the search for lower states, in our DFT code (11 atoms): 44 s on 16 vCPUs (AMD EPYC).", "RPBE states of a free atom in our DFT code (1 atoms): 55 s on 8 vCPUs (AMD EPYC)."]}